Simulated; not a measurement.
{"material": "P4/mmm CoPt(001) on I4₁/amd TiO₂(112)", "family": "metals on semiconductors and insulators", "design": {"substrate": "TiO2 I4_1/amd", "film": "CoPt", "fit": 1}, "method": "One abrupt interface between two stoichiometric slabs in vacuum, at 0 K, with the film strained to the substrate. Indices are on the axes of each space group's standard setting. Each crystal was relaxed beforehand in r²SCAN+rVV10 in VASP. The learned potential PET-MAD ranked its faces and endings, and with D3 chose the arrangement, and but for magnetic metals and some other magnets set the film's thinning and inner displacements and each slab's far face, which DFT holds as they are. r²SCAN+rVV10 in our DFT code (PAW, 480 eV, dipole correction) relaxed up to 6 Å on each side of the interface, and the same atoms of each slab alone, for up to three pairs of endings. The values are those of the pair with the highest work of separation less the cost of its two cuts, which is the potential's less what the bare slabs gain in DFT. Band edges are those of the unstrained bulk crystals in HSE06, plus any spin–orbit shift from r²SCAN in VASP, lined up by the atoms' potentials in each slab's middle, and followed to the interface along any field there.", "check_against_measurements": {"summary": "The barriers were compared with published measurements on 249 pairs, whatever face was measured and with a pair's two barriers related by its measured gap, and were 0.45 eV off for electrons and 0.53 for holes (root mean square), with the largest misses on wide gaps. Their differences between two substrates under one metal beat predicting none, though for electrons only narrowly without the gaps of over 5 eV, but those between two metals on one substrate didn't: they were 0.44 eV off against 0.38, though 70% of those measured at 0.2 eV or more had the right sign. The works were compared with those of 62 pairs, mostly from liquid drops on ceramics or glass and then raised by 28% (the median by which the solid metals' calculated surface energies exceed their liquids' measured surface tensions), and were 0.76 J/m² too high on average, most of all on nitrides, SiC and diamond, and their differences were worse than predicting none (1.04 against 0.54 J/m²). The dipole is unchecked. Where two metals' barriers were calculated to differ by 0.65 eV or more, the measured difference was typically a third of that, so a ranking of metals is the calculation's, and may not hold in real contacts. The 25 electron barriers that were calculated at 0.6 eV or less, with 1.5 eV or more for holes, were 0.5 eV too low on average. About a fifth of the library was added after this comparison: most of its magnets, ordered alloys and semimetals, every crystal of over 24 atoms, and those with Pr, Nd or a noble gas. Eleven electron barriers with those metals, seven of them Cr's, were then 0.77 eV off, or 0.43 without Cr on BN, which was 2.2 eV too low. Three more were stopped unfinished.", "properties": {"electron barrier": {"bar": "missed, with an error in a change of substrate of 0.63 eV, against a bar of 0.40 and 1.31 for predicting no change", "least_change_taken_as_resolved": "0.65 eV"}, "hole barrier": {"bar": "missed, with an error in a change of substrate of 0.80 eV, against a bar of 0.40 and 1.71 for predicting no change", "least_change_taken_as_resolved": "0.8 eV"}}, "failed": {"a barrier's change between two metals on one substrate": "an error of 0.44 eV, against a bar of 0.40 and 0.38 for predicting no change", "work of separation": "an error in a change of 1.04 J/m², against a bar of 0.45 and 0.54 for predicting no change"}}, "known_limit": "Against measurements of liquid metals on crystals with a gap, this method's works of separation did worse than predicting no change. They are those of ideal, clean faces, and can be many times the measured ones, above all on diamond, SiC and nitrides. Our DFT code often warns that a k-mesh, which is shifted off Γ, lacks the crystal's symmetry. For 107 bulk crystals with that warning, the HSE06 gaps were within 0.1 eV of VASP's. Its effect on the slabs is untested.", "warnings": ["Nothing tests how far the two crystals would react in time, or whether this interface could be grown. Other faces, endings or oxygen contents can give very different values."], "caution": "Some of these results are doubtful; see the notes after them.", "substrate": {"formula": "TiO2", "space_group": "I4_1/amd", "lattice_lengths_A": [3.785, 3.785, 9.516], "face": "(112)", "cells_in_the_ending": 1, "outer_planes_before_relaxing": "O₂, Ti₂ at 1.0 Å, O₂ at 1.9 Å, O₂ at 2.3 Å", "on_the_relaxed_bare_face": "each element's outermost atom lies at a depth of 0.0 Å for O and 1.0 Å for Ti", "hse06_gap_eV": 3.59, "r2scan_rvv10_gap_without_spin_orbit_coupling_eV": 2.48, "spin_orbit_coupling_included": false, "bare_ionisation_energy_eV": 8.77, "bare_electron_affinity_eV": 5.17}, "film": {"formula": "CoPt", "space_group": "P4/mmm", "lattice_lengths_A": [2.672, 2.672, 3.711], "face": "(001)", "cells_in_the_ending": 1, "outer_planes_before_relaxing": "Co, Pt at 1.9 Å", "on_the_relaxed_bare_face": "each element's outermost atom lies at a depth of 0.0 Å for Co and 1.8 Å for Pt", "note": "The lattice lengths are the unstrained crystal's, and the bare levels the strained film's.", "bare_work_function_eV": 4.42}, "fit": "4 cells of CoPt(001) on 1 of TiO₂(112), with [010] along [1-10], in 29.2 Å² and 80 atoms; the film is strained by +2.2% and +0.2% in the plane and −1.3% along its normal", "values": {"electron_barrier_eV": 0.36, "hole_barrier_eV": 3.23, "work_of_separation_J_per_m2": 1.59, "shortest_distance_across_A": 1.91, "interface_dipole_eV": -1.12}, "standard_errors": {"electron_barrier_eV": 0.2, "hole_barrier_eV": 0.2, "interface_dipole_eV": 0.2}, "definitions": {"electron_barrier_eV": "The substrate's conduction edge less the Fermi level.", "hole_barrier_eV": "The Fermi level less the substrate's valence edge.", "work_of_separation_J_per_m2": "The energy to part the interface into two relaxed slabs, with the film still strained.", "shortest_distance_across_A": "The shortest distance between an atom of the substrate and one of the film.", "interface_dipole_eV": "How far joining raises the film's levels against the substrate's, from where a common vacuum level puts them.", "standard_errors": "Rough allowances for tied endings, a field in a slab, charge in r²SCAN's bands or a semimetal's gap on the k-mesh. They aren't statistical, and leave out the method's own error."}, "search": ["the learned potential PET-MAD, with D3's dispersion, relaxed 32 placings of 2 pairs of endings, and has a work of separation of 2.15 J/m² for this one", "TiO₂ ends, before relaxing and in one cell of its face, in O₂, Ti₂ at 1.0 Å, O₂ at 1.9 Å, O₂ at 2.3 Å", "CoPt ends, before relaxing and in one cell of its face, in Co, Pt at 1.9 Å", "the potential has no spin, and was given Ni in place of Co", "in the search, ferromagnetic CoPt kept its bulk's structure throughout"], "other_endings": ["in the same DFT with CoPt ending in Pt, Co at 1.9 Å, which ranks 0.84 J/m² behind: electron barrier 0.43 eV, hole barrier 3.16 eV, dipole −0.38 eV and work of separation 0.68 J/m², with a bare work function of 5.22 eV for CoPt and Pt–O nearest across (its joined cell's furthest atom, of O, moved 0.38 Å; less sure, for charge in r²SCAN's own bands)"], "bonding": "shortest distance across 1.91 Å (Co–O, the film's atom first); contacts within 1.17 times their covalent radii and 0.7 Å of both atoms' shortest: Co–O 13.7 per nm² at 1.91–2.05 Å, Co–Ti 6.8 per nm² at 2.55–2.56 Å", "structure": {"cell_A": [[5.353, 0.0, 0.0], [0.0, 5.459, 0.0], [0.0, 0.0, 46.08]], "symbols": "O O Ti Ti O O O O Ti Ti O O O O Ti Ti O O O O Ti Ti O O O O Ti Ti O O O O Ti Ti O O O O Ti Ti O O O O Ti Ti O O Pt Co Pt Co Pt Co Pt Co Pt Co Pt Co Pt Co Pt Co Pt Co Pt Co Pt Co Pt Co Pt Co Pt Co Pt Co Pt Co", "substrate_atoms": 48, "positions_from_the_learned_potential_A": [[4.09, 4.95, 6.98], [5.28, 2.22, 6.98], [4.23, 1.0, 7.96], [5.14, 3.73, 7.96], [0.07, 0.15, 8.96], [3.95, 2.88, 8.96], [1.33, 3.52, 9.22], [2.68, 0.79, 9.22], [1.42, 5.18, 10.24], [2.59, 2.45, 10.25], [2.69, 4.19, 11.21], [1.33, 1.46, 11.21], [3.99, 2.12, 11.6], [0.02, 4.85, 11.6], [4.01, 3.83, 12.56], [5.35, 1.1, 12.56], [5.35, 2.83, 13.53], [4.01, 0.1, 13.53], [1.34, 0.79, 13.92], [2.68, 3.52, 13.92], [1.34, 2.52, 14.89], [2.68, 5.25, 14.89], [2.68, 1.52, 15.86], [1.34, 4.25, 15.86], [4.01, 4.94, 16.25], [5.35, 2.21, 16.25], [4.01, 1.21, 17.22], [5.35, 3.94, 17.22], [5.35, 0.21, 18.2], [4.01, 2.94, 18.2], [1.34, 3.62, 18.58], [2.68, 0.9, 18.58], [1.34, 5.35, 19.56], [2.68, 2.62, 19.56], [2.68, 4.35, 20.54], [1.33, 1.62, 20.54], [4.0, 2.29, 20.92], [0.01, 5.02, 20.92], [4.05, 4.06, 21.88], [5.32, 1.33, 21.88], [5.3, 3.0, 22.88], [4.08, 0.27, 22.88], [1.35, 1.06, 23.25], [2.68, 3.78, 23.26], [1.41, 2.84, 24.16], [2.61, 0.11, 24.16], [3.3, 1.67, 24.97], [0.74, 4.42, 24.97], [3.36, 0.32, 39.1], [2.02, 1.68, 37.27], [3.36, 0.32, 35.44], [2.02, 1.68, 33.61], [3.36, 0.32, 31.78], [2.02, 1.68, 29.94], [3.36, 0.32, 28.11], [2.02, 1.68, 26.28], [0.68, 0.32, 39.1], [4.7, 1.68, 37.27], [0.68, 0.32, 35.44], [4.7, 1.68, 33.61], [0.68, 0.32, 31.78], [4.7, 1.68, 29.94], [0.68, 0.32, 28.11], [4.7, 1.68, 26.28], [3.36, 3.05, 39.1], [2.02, 4.41, 37.27], [3.36, 3.05, 35.44], [2.02, 4.41, 33.61], [3.36, 3.05, 31.78], [2.02, 4.41, 29.94], [3.36, 3.05, 28.11], [2.02, 4.41, 26.28], [0.68, 3.05, 39.1], [4.7, 4.41, 37.27], [0.68, 3.05, 35.44], [4.7, 4.41, 33.61], [0.68, 3.05, 31.78], [4.7, 4.41, 29.94], [0.68, 3.05, 28.11], [4.7, 4.41, 26.28]], "relaxed_positions_A": [[4.09, 4.95, 6.98], [5.28, 2.22, 6.98], [4.23, 1.0, 7.96], [5.14, 3.73, 7.96], [0.07, 0.15, 8.96], [3.95, 2.88, 8.96], [1.33, 3.52, 9.22], [2.68, 0.79, 9.22], [1.42, 5.18, 10.24], [2.59, 2.45, 10.25], [2.69, 4.19, 11.21], [1.33, 1.46, 11.21], [3.99, 2.12, 11.6], [0.02, 4.85, 11.6], [4.01, 3.83, 12.56], [5.35, 1.1, 12.56], [5.35, 2.83, 13.53], [4.01, 0.1, 13.53], [1.34, 0.79, 13.92], [2.68, 3.52, 13.92], [1.34, 2.52, 14.89], [2.68, 5.25, 14.89], [2.68, 1.52, 15.86], [1.34, 4.25, 15.86], [4.01, 4.94, 16.25], [5.35, 2.21, 16.25], [4.01, 1.21, 17.22], [5.35, 3.94, 17.22], [5.35, 0.21, 18.2], [4.01, 2.94, 18.2], [1.34, 3.62, 18.58], [2.68, 0.9, 18.58], [1.34, 5.35, 19.56], [2.68, 2.62, 19.56], [2.69, 4.36, 20.52], [1.33, 1.63, 20.52], [4.0, 2.3, 20.92], [0.02, 5.03, 20.92], [4.06, 4.07, 21.88], [5.31, 1.34, 21.87], [5.32, 3.02, 22.88], [4.06, 0.28, 22.88], [1.32, 1.05, 23.22], [2.7, 3.78, 23.23], [1.46, 2.79, 24.16], [2.56, 0.07, 24.15], [3.11, 1.74, 24.93], [0.92, 4.47, 24.94], [3.35, 0.29, 39.15], [2.02, 1.65, 37.32], [3.35, 0.29, 35.49], [2.02, 1.65, 33.66], [3.35, 0.29, 31.83], [2.03, 1.65, 29.97], [3.39, 0.28, 28.12], [1.89, 1.65, 26.4], [0.68, 0.29, 39.15], [4.69, 1.65, 37.32], [0.68, 0.29, 35.49], [4.69, 1.65, 33.66], [0.68, 0.29, 31.83], [4.68, 1.64, 29.98], [0.69, 0.28, 28.13], [4.69, 1.74, 26.24], [3.35, 3.02, 39.15], [2.02, 4.38, 37.32], [3.35, 3.02, 35.49], [2.02, 4.38, 33.66], [3.35, 3.02, 31.83], [2.0, 4.39, 29.98], [3.35, 3.01, 28.15], [2.16, 4.36, 26.39], [0.68, 3.02, 39.15], [4.69, 4.38, 37.32], [0.68, 3.02, 35.49], [4.69, 4.38, 33.66], [0.68, 3.02, 31.83], [4.71, 4.37, 30.0], [0.65, 3.01, 28.14], [4.73, 4.37, 26.23]], "largest_force_eV_per_A": 0.037}, "notes_on_the_results": {"warnings": ["The Fermi level has reached r²SCAN's own conduction band, whose carriers hold it back, so the barriers are less sure. The edges are read just behind the relaxed atoms."]}, "run_times": ["structure search with the learned potential PET-MAD and D3 (80 atoms): 140 s on 16 vCPUs (Intel Xeon).", "r²SCAN+rVV10 potentials and edges of a bulk crystal in our DFT code (6 atoms): 7 s on 16 vCPUs (Intel Xeon).", "HSE06 band edges of a bulk crystal in our DFT code (6 atoms): 8 s on 16 vCPUs (AMD EPYC).", "r²SCAN+rVV10 relaxation of a slab in our DFT code, 5 runs (32 to 80 atoms): 49 to 3,927 s each on 16 vCPUs (AMD EPYC, Intel Xeon).", "r²SCAN+rVV10 single point of a slab in our DFT code, 5 runs (32 to 80 atoms): 33 to 1,185 s each on 16 vCPUs (AMD EPYC, Intel Xeon)."]}